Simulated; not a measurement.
{"material": "P4/nmm BiOBr(001) on Fm-3m GeTe(100)", "family": "junctions of semiconductors and insulators", "design": {"substrate": "GeTe Fm-3m", "film": "BiOBr", "fit": 1}, "method": "One abrupt interface between two stoichiometric slabs in vacuum, at 0 K, with the film strained to the substrate. Indices are on the axes of each space group's standard setting. Each crystal was relaxed beforehand in r²SCAN+rVV10 in VASP. The learned potential PET-MAD ranked its faces and endings, and with D3 chose the arrangement, and but for magnetic metals and some other magnets set the film's thinning and inner displacements and each slab's far face, which DFT holds as they are. r²SCAN+rVV10 in our DFT code (PAW, 480 eV, dipole correction) relaxed up to 6 Å on each side of the interface, and the same atoms of each slab alone, for up to three pairs of endings. The values are those of the pair with the highest work of separation less the cost of its two cuts, which is the potential's less what the bare slabs gain in DFT. Band edges are those of the unstrained bulk crystals in HSE06, plus any spin–orbit shift, lined up by the atoms' potentials in each slab's middle, and followed to the interface along any field there. The spin–orbit shifts of GeTe and BiOBr are HSE06's own, on that build. They're how far the whole zone's edges move, against the mean potential, when the coupling is turned on.", "check_against_measurements": {"summary": "The valence offsets were compared with published measurements on 103 pairs, whatever face was measured, and the conduction offsets on 40, many of them derived from measured gaps. They were 0.91 and 0.93 eV off (root mean square). Half of the valence offsets were within 0.38 eV, but 19 missed by over 1 eV, and the worst by 3.9 eV. Sorted afterwards, those with a face that is said to be made neutral by a partly filled plane, or with a warning of a field, did no better than predicting no change, and those with a gap of over 6 eV were about 1.2 eV off. The work and the dipole are unchecked. About a fifth of the library was added after this comparison: most of its magnets, ordered alloys and semimetals, every crystal of over 24 atoms, and those with Pr, Nd or a noble gas.", "properties": {"valence offset": {"bar": "missed, with a mean error in a change of 0.92 eV, against a bar of 0.35 and 1.76 for predicting no change", "least_change_taken_as_resolved": "0.95 eV"}, "conduction offset": {"bar": "missed, with a mean error in a change of 0.70 eV, against a bar of 0.35 and 1.42 for predicting no change", "least_change_taken_as_resolved": "0.95 eV"}}}, "known_limit": "Our DFT code often warns that a k-mesh, which is shifted off Γ, lacks the crystal's symmetry. For 107 bulk crystals with that warning, the HSE06 gaps were within 0.1 eV of VASP's. Its effect on the slabs is untested.", "warnings": ["Nothing tests how far the two crystals would react in time, or whether this interface could be grown. Other faces, endings or oxygen contents can give very different values."], "caution": "Some of these results are doubtful; see the notes after them.", "substrate": {"formula": "GeTe", "space_group": "Fm-3m", "lattice_lengths_A": [5.945, 5.945, 5.945], "face": "(100)", "cells_in_the_ending": 1, "outer_planes_before_relaxing": "GeTe, GeTe at 3.0 Å", "on_the_relaxed_bare_face": "each element's outermost atom lies at a depth of 0.0 Å for Te and 0.2 Å for Ge", "hse06_gap_eV": 0.26, "r2scan_rvv10_gap_without_spin_orbit_coupling_eV": 0.12, "spin_orbit_coupling_included": true, "bare_ionisation_energy_eV": 4.27, "bare_electron_affinity_eV": 4.01}, "film": {"formula": "BiOBr", "space_group": "P4/nmm", "lattice_lengths_A": [3.926, 3.926, 8.146], "face": "(001)", "cells_in_the_ending": 1, "outer_planes_before_relaxing": "Br, Bi at 1.5 Å, O₂ at 2.8 Å", "on_the_relaxed_bare_face": "each element's outermost atom lies at a depth of 0.0 Å for Br, 1.7 Å for Bi and 3.0 Å for O", "note": "The lattice lengths are the unstrained crystal's, and the bare levels the strained film's.", "hse06_gap_eV": 2.68, "r2scan_rvv10_gap_without_spin_orbit_coupling_eV": 2.52, "spin_orbit_coupling_included": true, "bare_ionisation_energy_eV": 7.71, "bare_electron_affinity_eV": 5.03}, "fit": "5 cells of BiOBr(001) on 4 of GeTe(100), with [2-10] along [011], in 70.7 Å² and 154 atoms; the film is strained by −4.2% and −4.2% in the plane and +6.3% along its normal", "values": {"valence_offset_eV": null, "conduction_offset_eV": null, "work_of_separation_J_per_m2": 0.26, "shortest_distance_across_A": 3.61, "interface_dipole_eV": null, "alignment": null}, "standard_errors": {"valence_offset_eV": null, "conduction_offset_eV": null, "interface_dipole_eV": null}, "definitions": {"valence_offset_eV": "The film's valence edge less the substrate's.", "conduction_offset_eV": "The film's conduction edge less the substrate's.", "work_of_separation_J_per_m2": "The energy to part the interface into two relaxed slabs, with the film still strained.", "shortest_distance_across_A": "The shortest distance between an atom of the substrate and one of the film.", "interface_dipole_eV": "How far joining raises the film's levels against the substrate's, from where a common vacuum level puts them.", "standard_errors": "Rough allowances for tied endings, a field in a slab, charge in r²SCAN's bands or a semimetal's gap on the k-mesh. They aren't statistical, and leave out the method's own error."}, "search": ["the learned potential PET-MAD, with D3's dispersion, relaxed 32 placings, and has a work of separation of 0.30 J/m² for this one", "GeTe ends, before relaxing and in one cell of its face, in GeTe, GeTe at 3.0 Å", "BiOBr ends, before relaxing and in one cell of its face, in Br, Bi at 1.5 Å, O₂ at 2.8 Å"], "other_endings": [], "bonding": "shortest distance across 3.61 Å (Br–Ge, the film's atom first); contacts within 1.17 times their covalent radii and 0.7 Å of both atoms' shortest: none", "structure": {"cell_A": [[8.407, 0.0, 0.0], [0.0, 8.407, 0.0], [0.0, 0.0, 61.44]], "symbols": "Ge Te Ge Te Ge Te Ge Te Ge Te Ge Te Ge Te Ge Te Ge Te Ge Te Ge Te Ge Te Ge Te Ge Te Ge Te Ge Te Ge Te Ge Te Ge Te Ge Te Ge Te Ge Te Ge Te Ge Te Ge Te Ge Te Ge Te Ge Te Ge Te Ge Te Ge Te Ge Te Br Bi O O Bi Br Br Bi O O Bi Br Br Bi O O Bi Br Br Bi O O Bi Br Br Bi O O Bi Br Br Bi O O Bi Br Br Bi O O Bi Br Br Bi O O Bi Br Br Bi O O Bi Br Br Bi O O Bi Br Br Bi O O Bi Br Br Bi O O Bi Br Br Bi O O Bi Br Br Bi O O Bi Br Br Bi O O Bi Br", "substrate_atoms": 64, "positions_from_the_learned_potential_A": [[2.1, 2.27, 7.15], [0.0, 8.29, 6.98], [8.4, 0.09, 9.81], [2.1, 2.0, 9.93], [2.1, 2.1, 12.95], [0.0, 0.0, 12.95], [0.0, 0.0, 15.93], [2.1, 2.1, 15.93], [2.1, 2.1, 18.9], [0.0, 0.0, 18.9], [0.0, 0.0, 21.87], [2.1, 2.1, 21.87], [2.1, 2.2, 25.03], [8.4, 8.32, 24.93], [0.01, 0.21, 27.73], [2.12, 2.03, 27.83], [2.1, 6.47, 7.15], [0.0, 4.08, 6.98], [8.4, 4.3, 9.81], [2.1, 6.2, 9.93], [2.1, 6.31, 12.95], [0.0, 4.2, 12.95], [0.0, 4.2, 15.93], [2.1, 6.31, 15.93], [2.1, 6.31, 18.9], [0.0, 4.2, 18.9], [0.0, 4.2, 21.87], [2.1, 6.31, 21.87], [2.1, 6.4, 25.04], [8.41, 4.12, 24.91], [0.01, 4.4, 27.71], [2.1, 6.21, 27.86], [6.31, 2.27, 7.15], [4.2, 8.29, 6.98], [4.2, 0.09, 9.81], [6.31, 2.0, 9.93], [6.31, 2.1, 12.95], [4.2, 0.0, 12.95], [4.2, 0.0, 15.93], [6.31, 2.1, 15.93], [6.31, 2.1, 18.9], [4.2, 0.0, 18.9], [4.2, 0.0, 21.87], [6.31, 2.1, 21.87], [6.3, 2.21, 25.02], [4.2, 8.32, 24.91], [4.21, 0.2, 27.71], [6.3, 2.04, 27.8], [6.31, 6.47, 7.15], [4.2, 4.08, 6.98], [4.2, 4.3, 9.81], [6.31, 6.2, 9.93], [6.31, 6.31, 12.95], [4.2, 4.2, 12.95], [4.2, 4.2, 15.93], [6.31, 6.31, 15.93], [6.31, 6.31, 18.9], [4.2, 4.2, 18.9], [4.2, 4.2, 21.87], [6.31, 6.31, 21.87], [6.3, 6.4, 25.04], [4.2, 4.11, 24.89], [4.21, 4.39, 27.71], [6.29, 6.22, 27.82], [0.14, 0.51, 54.46], [2.66, 8.07, 52.79], [1.82, 1.35, 51.49], [0.98, 7.23, 51.49], [0.13, 0.51, 50.18], [2.66, 8.07, 48.54], [0.14, 0.5, 45.8], [2.66, 8.07, 44.15], [1.81, 1.35, 42.84], [0.97, 7.23, 42.84], [0.13, 0.51, 41.53], [2.66, 8.07, 39.88], [0.14, 0.5, 37.14], [2.66, 8.07, 35.53], [1.82, 1.35, 34.21], [0.98, 7.23, 34.21], [0.14, 0.5, 32.93], [2.66, 8.09, 31.2], [1.82, 5.55, 54.46], [4.34, 4.71, 52.79], [3.5, 6.39, 51.49], [2.66, 3.87, 51.49], [1.82, 5.55, 50.18], [4.34, 4.71, 48.54], [1.82, 5.55, 45.8], [4.34, 4.71, 44.15], [3.5, 6.39, 42.84], [2.66, 3.87, 42.84], [1.81, 5.55, 41.53], [4.34, 4.71, 39.88], [1.82, 5.55, 37.14], [4.34, 4.71, 35.52], [3.5, 6.39, 34.21], [2.65, 3.87, 34.2], [1.81, 5.55, 32.92], [4.34, 4.69, 31.14], [5.18, 7.23, 54.46], [7.7, 6.39, 52.79], [6.86, 8.07, 51.49], [6.02, 5.55, 51.49], [5.18, 7.24, 50.18], [7.7, 6.39, 48.54], [5.18, 7.23, 45.8], [7.7, 6.39, 44.15], [6.86, 8.07, 42.84], [6.02, 5.55, 42.84], [5.18, 7.23, 41.53], [7.7, 6.39, 39.88], [5.18, 7.23, 37.14], [7.7, 6.39, 35.53], [6.86, 8.07, 34.21], [6.02, 5.55, 34.21], [5.18, 7.23, 32.92], [7.73, 6.39, 31.23], [6.86, 3.87, 54.46], [0.98, 3.03, 52.79], [0.13, 4.71, 51.49], [7.7, 2.19, 51.49], [6.86, 3.87, 50.18], [0.98, 3.03, 48.54], [6.86, 3.87, 45.8], [0.98, 3.03, 44.15], [0.13, 4.71, 42.84], [7.7, 2.19, 42.84], [6.86, 3.87, 41.53], [0.98, 3.03, 39.88], [6.86, 3.87, 37.14], [0.97, 3.03, 35.53], [0.13, 4.71, 34.2], [7.7, 2.19, 34.21], [6.86, 3.87, 32.92], [0.94, 3.04, 31.22], [3.5, 2.19, 54.46], [6.02, 1.35, 52.79], [5.18, 3.03, 51.49], [4.34, 0.51, 51.49], [3.5, 2.19, 50.18], [6.02, 1.35, 48.54], [3.5, 2.19, 45.8], [6.02, 1.35, 44.15], [5.18, 3.03, 42.84], [4.34, 0.51, 42.84], [3.5, 2.19, 41.53], [6.02, 1.35, 39.88], [3.5, 2.19, 37.14], [6.02, 1.35, 35.52], [5.17, 3.03, 34.2], [4.33, 0.5, 34.2], [3.49, 2.18, 32.92], [6.01, 1.31, 31.27]], "relaxed_positions_A": [[2.1, 2.27, 7.15], [0.0, 8.29, 6.98], [8.4, 0.09, 9.81], [2.1, 2.0, 9.93], [2.1, 2.1, 12.95], [0.0, 0.0, 12.95], [0.0, 0.0, 15.93], [2.1, 2.1, 15.93], [2.1, 2.1, 18.9], [0.0, 0.0, 18.9], [0.0, 0.0, 21.87], [2.1, 2.1, 21.87], [2.1, 2.22, 25.02], [8.41, 8.37, 24.9], [0.0, 0.2, 27.65], [2.11, 2.06, 27.83], [2.1, 6.47, 7.15], [0.0, 4.08, 6.98], [8.4, 4.3, 9.81], [2.1, 6.2, 9.93], [2.1, 6.31, 12.95], [0.0, 4.2, 12.95], [0.0, 4.2, 15.93], [2.1, 6.31, 15.93], [2.1, 6.31, 18.9], [0.0, 4.2, 18.9], [0.0, 4.2, 21.87], [2.1, 6.31, 21.87], [2.1, 6.42, 25.04], [8.41, 4.17, 24.89], [0.0, 4.4, 27.64], [2.1, 6.26, 27.87], [6.31, 2.27, 7.15], [4.2, 8.29, 6.98], [4.2, 0.09, 9.81], [6.31, 2.0, 9.93], [6.31, 2.1, 12.95], [4.2, 0.0, 12.95], [4.2, 0.0, 15.93], [6.31, 2.1, 15.93], [6.31, 2.1, 18.9], [4.2, 0.0, 18.9], [4.2, 0.0, 21.87], [6.31, 2.1, 21.87], [6.31, 2.23, 25.01], [4.2, 8.37, 24.89], [4.21, 0.2, 27.63], [6.31, 2.09, 27.79], [6.31, 6.47, 7.15], [4.2, 4.08, 6.98], [4.2, 4.3, 9.81], [6.31, 6.2, 9.93], [6.31, 6.31, 12.95], [4.2, 4.2, 12.95], [4.2, 4.2, 15.93], [6.31, 6.31, 15.93], [6.31, 6.31, 18.9], [4.2, 4.2, 18.9], [4.2, 4.2, 21.87], [6.31, 6.31, 21.87], [6.3, 6.43, 25.03], [4.2, 4.17, 24.87], [4.2, 4.4, 27.62], [6.29, 6.27, 27.83], [0.13, 0.5, 54.51], [2.65, 8.07, 52.84], [1.81, 1.35, 51.53], [0.97, 7.23, 51.53], [0.13, 0.51, 50.23], [2.65, 8.07, 48.59], [0.13, 0.5, 45.85], [2.66, 8.07, 44.2], [1.81, 1.34, 42.89], [0.97, 7.23, 42.89], [0.13, 0.51, 41.58], [2.65, 8.07, 39.93], [0.13, 0.5, 37.18], [2.66, 8.07, 35.54], [1.81, 1.35, 34.24], [0.98, 7.23, 34.23], [0.13, 0.5, 32.94], [2.66, 8.09, 31.26], [1.81, 5.55, 54.51], [4.34, 4.71, 52.84], [3.49, 6.39, 51.53], [2.65, 3.87, 51.53], [1.81, 5.55, 50.23], [4.34, 4.71, 48.59], [1.81, 5.55, 45.85], [4.34, 4.71, 44.2], [3.49, 6.39, 42.89], [2.65, 3.87, 42.89], [1.81, 5.55, 41.58], [4.34, 4.71, 39.93], [1.81, 5.55, 37.18], [4.33, 4.71, 35.54], [3.5, 6.39, 34.23], [2.65, 3.87, 34.23], [1.81, 5.55, 32.93], [4.34, 4.69, 31.22], [5.18, 7.23, 54.51], [7.7, 6.39, 52.84], [6.86, 8.07, 51.53], [6.02, 5.55, 51.53], [5.18, 7.23, 50.23], [7.7, 6.39, 48.59], [5.18, 7.23, 45.85], [7.7, 6.39, 44.2], [6.86, 8.07, 42.89], [6.02, 5.55, 42.89], [5.17, 7.23, 41.58], [7.7, 6.39, 39.93], [5.18, 7.23, 37.18], [7.7, 6.39, 35.54], [6.86, 8.07, 34.23], [6.02, 5.54, 34.24], [5.18, 7.23, 32.94], [7.73, 6.39, 31.28], [6.86, 3.87, 54.51], [0.97, 3.03, 52.84], [0.13, 4.71, 51.53], [7.7, 2.19, 51.53], [6.86, 3.87, 50.23], [0.97, 3.03, 48.59], [6.86, 3.87, 45.85], [0.97, 3.03, 44.2], [0.13, 4.71, 42.89], [7.7, 2.19, 42.89], [6.86, 3.87, 41.58], [0.97, 3.03, 39.93], [6.86, 3.87, 37.18], [0.97, 3.03, 35.54], [0.13, 4.71, 34.23], [7.7, 2.19, 34.23], [6.86, 3.87, 32.94], [0.94, 3.04, 31.27], [3.5, 2.19, 54.51], [6.02, 1.35, 52.84], [5.18, 3.03, 51.53], [4.34, 0.51, 51.53], [3.49, 2.19, 50.23], [6.02, 1.35, 48.59], [3.5, 2.18, 45.85], [6.02, 1.35, 44.2], [5.17, 3.03, 42.89], [4.33, 0.51, 42.89], [3.49, 2.19, 41.58], [6.02, 1.35, 39.93], [3.5, 2.18, 37.18], [6.02, 1.34, 35.53], [5.17, 3.02, 34.23], [4.33, 0.5, 34.23], [3.49, 2.18, 32.93], [6.01, 1.31, 31.31]], "largest_force_eV_per_A": 0.065}, "notes_on_the_results": {"warnings": ["Spin–orbit coupling may close or invert GeTe's gap, so its edges may be out by a few tenths of an eV.", "The comparison with measurements had no search of the whole zone, and took every spin–orbit shift from r²SCAN, so it doesn't test how the edges of GeTe and BiOBr are found here."], "why_null": "Values of valence_offset_eV, conduction_offset_eV, interface_dipole_eV and alignment that aren't known to be sound are left out."}, "run_times": ["structure search with the learned potential PET-MAD and D3 (154 atoms): 317 s on 16 vCPUs (AMD EPYC).", "r²SCAN+rVV10 potentials and edges of a bulk crystal in our DFT code, 2 runs (2 to 6 atoms): 3 to 6 s each on 16 vCPUs (AMD EPYC).", "HSE06 band edges of a bulk crystal in our DFT code, 2 runs (2 to 6 atoms): 5 to 8 s each on 16 vCPUs (AMD EPYC).", "r²SCAN+rVV10 relaxation of a slab in our DFT code, 3 runs (64 to 154 atoms): 62 to 1,299 s each on 16 vCPUs (Intel Xeon).", "r²SCAN+rVV10 single point of a slab in our DFT code (154 atoms): 453 s on 60 vCPUs (Intel Xeon).", "r²SCAN+rVV10 single point of a slab in our DFT code, 2 runs (64 to 90 atoms): 126 to 133 s each on 16 vCPUs (Intel Xeon).", "HSE06 band edges of GeTe, at listed points and over the zone, in our DFT code (2 atoms): 10 s on 16 vCPUs (AMD EPYC).", "HSE06 band edges of GeTe over the zone, without and with spin–orbit coupling, each started from r²SCAN, in our DFT code (2 atoms): 27 s on 16 vCPUs (Intel Xeon).", "HSE06 band edges of BiOBr, at listed points and over the zone, in our DFT code (6 atoms): 13 s on 16 vCPUs (AMD EPYC).", "HSE06 band edges of BiOBr over the zone, without and with spin–orbit coupling, each started from r²SCAN, in our DFT code (6 atoms): 175 s on 16 vCPUs (Intel Xeon)."]}